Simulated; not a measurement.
{"series": "Single impacts of Cl at 5 eV on Si(100), along the normal, aimed at point 1 of an evenly scattered sequence", "what_changes": "the surface's ending or coverage, and with it the atoms at the aim", "about": "These values are gathered from the members' own records, and the series may have further members that aren't given here. A pair of members is compared in the methods that have both. The methods disagree on it if two put it in opposite orders, each by more than any stated margin, and it's otherwise too close to tell if one is within that margin. Signs are counted likewise. A percentage is null where the mean size is within the margin. Agreement between methods doesn't show that they're right.", "quantities": [{"quantity": "the share of its energy that the projectile takes away, in %", "methods_and_checks": ["Each value is from one trajectory of a neutral atom into a slab at rest, by Born–Oppenheimer dynamics in VASP in the functional that is named. It hasn't been checked against measurements. The periodic cells are small, which can change what leaves and the damage. Such cells were tested against much larger ones with Ar, on a learned potential. Where either cell lost an atom off its top, both lost as many in about 70%. The counts of broken bonds differed by 28% of their mean. Bonds are judged by distance."], "members": [{"member": "Si(100)-(2×1), with one Br on each dimer atom", "note": "In r²SCAN: The Cl is reflected, and keeps 1.36 eV (27.2% of its energy). Nothing else leaves within 483 fs. No bond is left broken or new.", "r²SCAN": 27.2}, {"member": "Si(100)-(2×1), with one Cl on each dimer atom", "note": "In r²SCAN: The Cl stays, and once relaxed lies 0.9 Å above the host's top, bonded to 1 Si (2.13 Å). Nothing leaves within 312 fs. Once relaxed, atoms of the slab that have moved by over 1 Å: none. The furthest move is 0.69 Å. Bonds between its remaining atoms that are broken: 1 Si–Si. New ones: none.", "r²SCAN": 0.0}, {"member": "Si(100)-(2×1), with one F on each dimer atom", "note": "In r²SCAN: The Cl stays, and once relaxed lies 1.7 Å above the host's top, bonded to 1 Si (2.03 Å). Nothing leaves within 314 fs. Once relaxed, atoms of the slab that have moved by over 1 Å: 1 F (it began 1.5 Å above the host's top). The furthest move is 1.99 Å. Bonds between its remaining atoms that are broken: 1 Si–Si. New ones: 1 Si–F (1.80 Å). Its own record lists a doubt.", "r²SCAN": 0.0}, {"member": "bare Si(100), with buckled dimers (p(2×2))", "note": "In r²SCAN: The Cl stays, and once relaxed lies 1.6 Å above the host's top, bonded to 1 Si (2.08 Å). Nothing leaves within 257 fs. Once relaxed, the slab's remaining atoms are within 0.9 Å of their places, and no bond between them is broken or new.", "r²SCAN": 0.0}, {"member": "bare Si(100), with buckled dimers (p(2×2)), after adding 13.5 F per nm²", "note": "In r²SCAN: The Cl is reflected, and keeps 0.11 eV (2.2% of its energy). Nothing else leaves within 329 fs. No bond is left broken or new. Its own record lists a doubt.", "r²SCAN": 2.2}]}, {"quantity": "the projectile's greatest depth beneath the top layer of Si atoms, in Å", "methods_and_checks": ["Each value is from one trajectory of a neutral atom into a slab at rest, by Born–Oppenheimer dynamics in VASP in the functional that is named. It hasn't been checked against measurements. That layer's height is the one above which the slab at rest has about one such atom per 30 Å²."], "members": [{"member": "Si(100)-(2×1), with one Br on each dimer atom", "note": "Its highest Si, which is bonded to 3 Si and 1 Br, lies 0.0 Å above that layer, and its highest atom of any kind 2.1 Å.", "r²SCAN": -3.42}, {"member": "Si(100)-(2×1), with one Cl on each dimer atom", "note": "Its highest Si, which is bonded to 3 Si and 1 Cl, lies 0.0 Å above that layer, and its highest atom of any kind 1.9 Å.", "r²SCAN": 1.48}, {"member": "Si(100)-(2×1), with one F on each dimer atom", "note": "Its highest Si, which is bonded to 3 Si and 1 F, lies 0.0 Å above that layer, and its highest atom of any kind 1.5 Å. Its own record lists a doubt.", "r²SCAN": 1.27}, {"member": "bare Si(100), with buckled dimers (p(2×2))", "note": "Its highest Si, which is bonded to 3 Si, lies 0.0 Å above that layer, and its highest atom of any kind 0.0 Å.", "r²SCAN": 0.55}, {"member": "bare Si(100), with buckled dimers (p(2×2)), after adding 13.5 F per nm²", "note": "Its highest Si, which is bonded to 2 Si and 2 F, lies 0.2 Å above that layer, and its highest atom of any kind 1.2 Å. Its own record lists a doubt.", "r²SCAN": -2.06}]}, {"quantity": "the greatest kinetic energy of any of the slab's atoms, in eV", "methods_and_checks": ["Each value is from one trajectory of a neutral atom into a slab at rest, by Born–Oppenheimer dynamics in VASP in the functional that is named. It hasn't been checked against measurements."], "members": [{"member": "Si(100)-(2×1), with one Br on each dimer atom", "r²SCAN": 2.5}, {"member": "Si(100)-(2×1), with one Cl on each dimer atom", "r²SCAN": 0.77}, {"member": "Si(100)-(2×1), with one F on each dimer atom", "note": "Its own record lists a doubt.", "r²SCAN": 0.55}, {"member": "bare Si(100), with buckled dimers (p(2×2))", "r²SCAN": 2.95}, {"member": "bare Si(100), with buckled dimers (p(2×2)), after adding 13.5 F per nm²", "note": "Its own record lists a doubt.", "r²SCAN": 1.36}]}, {"quantity": "the potential energy at the step with the greatest force on the projectile, in eV", "methods_and_checks": ["Single points in VASP on structures from one r²SCAN trajectory for each member, counted from the slab at rest and the projectile far away. All the methods share those structures, and what an impact leaves is partly chance, so their agreement doesn't make a jump between members a trend. No such energy has been checked against a measurement."], "members": [{"member": "Si(100)-(2×1), with one Br on each dimer atom", "r²SCAN": 2.68, "r²SCAN+rVV10": 2.56, "PBEsol": 1.98, "RPBE": 2.82}, {"member": "Si(100)-(2×1), with one Cl on each dimer atom", "r²SCAN": 2.38, "r²SCAN+rVV10": 2.16, "PBEsol": 1.53, "RPBE": 2.92}, {"member": "Si(100)-(2×1), with one F on each dimer atom", "note": "Its own record lists a doubt.", "r²SCAN": 2.36, "r²SCAN+rVV10": 2.14, "PBEsol": 1.33, "RPBE": 2.69}, {"member": "bare Si(100), with buckled dimers (p(2×2))", "r²SCAN": -0.26, "r²SCAN+rVV10": -0.39, "PBEsol": -0.69, "RPBE": 0.18}, {"member": "bare Si(100), with buckled dimers (p(2×2)), after adding 13.5 F per nm²", "note": "Its own record lists a doubt.", "r²SCAN": 2.15, "r²SCAN+rVV10": 2.04, "PBEsol": 1.87, "RPBE": 2.41}], "agreement": {"margin": 0.2, "all methods": {"on_each_member's_sign": {"agree": 4, "disagree": 0, "too_close_to_tell": 1}, "on_each_pair's_order": {"agree": 4, "disagree": 2, "too_close_to_tell": 4}}, "r²SCAN+rVV10 against r²SCAN": {"on_each_member's_sign": {"agree": 5, "disagree": 0}, "on_each_pair's_order": {"agree": 7, "disagree": 0, "too_close_to_tell": 3}, "mean_difference": -0.16, "mean_absolute_difference_as_percent_of_the_mean_size": 8.1, "mean_absolute_difference_in_changes_between_members_as_percent_of_their_mean_size": 5.2}, "PBEsol against r²SCAN": {"on_each_member's_sign": {"agree": 5, "disagree": 0}, "on_each_pair's_order": {"agree": 6, "disagree": 2, "too_close_to_tell": 2}, "mean_difference": -0.658, "mean_absolute_difference_as_percent_of_the_mean_size": 33.5, "mean_absolute_difference_in_changes_between_members_as_percent_of_their_mean_size": 31.4}, "RPBE against r²SCAN": {"on_each_member's_sign": {"agree": 4, "disagree": 0, "too_close_to_tell": 1}, "on_each_pair's_order": {"agree": 7, "disagree": 0, "too_close_to_tell": 3}, "mean_difference": 0.342, "mean_absolute_difference_as_percent_of_the_mean_size": 17.4, "mean_absolute_difference_in_changes_between_members_as_percent_of_their_mean_size": 16.0}}}, {"quantity": "the lasting energy of the relaxed slab and of all that left it, in eV", "methods_and_checks": ["Single points in VASP on structures from one r²SCAN trajectory for each member, counted from the slab at rest and the projectile far away. All the methods share those structures, and what an impact leaves is partly chance, so their agreement doesn't make a jump between members a trend. No such energy has been checked against a measurement. The periodic cells are small, which can change what leaves and the damage. Such cells were tested against much larger ones with Ar, on a learned potential. Where either cell lost an atom off its top, both lost as many in about 70%. The counts of broken bonds differed by 28% of their mean. Bonds are judged by distance."], "members": [{"member": "Si(100)-(2×1), with one Br on each dimer atom", "note": "No bond is left broken or new."}, {"member": "Si(100)-(2×1), with one Cl on each dimer atom", "note": "One k-point couples the damage to its periodic images, so each method's value includes +0.12 eV, by which a shifted 2×2 mesh changes r²SCAN's on the same structures.", "r²SCAN": -1.34, "r²SCAN+rVV10": -1.55, "PBEsol": -1.74, "RPBE": -0.7}, {"member": "Si(100)-(2×1), with one F on each dimer atom", "note": "It's left out, since the impact seems to leave a free electron, whose energy the k-points would overstate. Its own record lists a doubt."}, {"member": "bare Si(100), with buckled dimers (p(2×2))", "note": "One k-point couples the damage to its periodic images, so each method's value includes +0.29 eV, by which a shifted 2×2 mesh changes r²SCAN's on the same structures.", "r²SCAN": -3.62, "r²SCAN+rVV10": -3.73, "PBEsol": -3.45, "RPBE": -2.78}, {"member": "bare Si(100), with buckled dimers (p(2×2)), after adding 13.5 F per nm²", "note": "No bond is left broken or new. Its own record lists a doubt."}], "agreement": {"margin": 0.3, "all methods": {"on_each_member's_sign": {"agree": 2, "disagree": 0}, "on_each_pair's_order": {"agree": 1, "disagree": 0}}, "r²SCAN+rVV10 against r²SCAN": {"on_each_member's_sign": {"agree": 2, "disagree": 0}, "on_each_pair's_order": {"agree": 1, "disagree": 0}, "mean_difference": -0.16, "mean_absolute_difference_as_percent_of_the_mean_size": 6.5, "mean_absolute_difference_in_changes_between_members_as_percent_of_their_mean_size": 4.4}, "PBEsol against r²SCAN": {"on_each_member's_sign": {"agree": 2, "disagree": 0}, "on_each_pair's_order": {"agree": 1, "disagree": 0}, "mean_difference": -0.115, "mean_absolute_difference_as_percent_of_the_mean_size": 11.5, "mean_absolute_difference_in_changes_between_members_as_percent_of_their_mean_size": 25.0}, "RPBE against r²SCAN": {"on_each_member's_sign": {"agree": 2, "disagree": 0}, "on_each_pair's_order": {"agree": 1, "disagree": 0}, "mean_difference": 0.74, "mean_absolute_difference_as_percent_of_the_mean_size": 29.8, "mean_absolute_difference_in_changes_between_members_as_percent_of_their_mean_size": 8.8}}}]}